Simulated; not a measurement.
{"property": "segregation of a dopant, solute or vacancy to a planar fault", "host": "Ru", "host_structure": "hcp", "fault": "top of the slip by 1/3[1 -1 0 0] on (0 0 0 1)", "guest": "Sc on a site of Ru", "series": ["Guests on sites of Ru at the top of the slip by 1/3[1 -1 0 0] on (0 0 0 1) in hcp Ru"], "definition": "A segregation energy is that of the cell with the guest at a site, less that with it at the reference, 9.7 Å from the fault's middle. A negative one means that the fault binds the guest. The crystal has slipped by 0.56 of the vector, where its energy is highest, so a negative one lowers the barrier to slip.", "method": "r²SCAN, with plane waves and PAW, in a fixed periodic cell of 120 sites, in which the faults lie 21 Å apart and the guest 9.4 Å from its images. The learned potential PET-MAD, which knows no charge, relaxed 15 starts, with the guest or its neighbours pushed off each site. r²SCAN relaxed every atom, from each ideal site, keeping each start's symmetry, with each atomic plane's centre held sideways. The plane waves faded out smoothly about a cutoff of 450 eV, with Gaussian smearing of 0.2 eV, and energies are taken to zero width. It was relaxed on 4×4×1 k-points, and its energy is on 7×7×2. The DFT code's search for lower electronic states ran on each final structure, on the coarser mesh, and included magnetic ones. PBEsol and RPBE repeated the main sites as single points on r²SCAN's structures, at 360 and 360 eV. The structures were scaled by 0.996 for PBEsol and 1.011 for RPBE, which brings the pure host to that functional's own volume. There is no spin–orbit coupling, and no vibration or temperature. Neighbours are listed out to 3.22 Å, or to 1.22 times the nearest one's distance if that is more.", "known_errors": "These segregation energies haven't been checked against measurements. Wider or longer cells, or denser k-meshes, moved the energies of ten substitutional solutes in nonmagnetic elemental metals by 0.005 eV (5%) on average, and at most by 0.02. Larger cells weren't tried in compounds. A search with three times the starts and no symmetry changed one of 13 cases drawn at random, none of them an interstitial, by over 0.01 eV. That was Ni in TiN, by 0.06, which can leave its site in several directions. A metal's expansion is an estimate, corrected by the finer mesh's stress and a guessed stiffness, and can differ by 0.05 Å from its relaxed structure's.", "doubts": ["Some of these results are doubtful; see the notes after them."], "segregation_energy_on_the_site_nearest_the_fault's_middle_eV": {"r2SCAN": -0.722, "PBEsol": -0.714, "RPBE": -0.674}, "agreement": "The methods agree on the sign. They span 0.048, or 7% of their mean size.", "sites": [{"height_ang": -1.15, "segregation_energy_eV": {"r2SCAN": -0.722, "PBEsol": -0.714, "RPBE": -0.674}, "r2SCAN": {"without_the_guest": {"neighbours_ang": "3 Ru at 2.618, 2 Ru at 2.673, 6 Ru at 2.704, 1 Ru at 3.219", "bader_charge_e": -0.02}, "neighbours_ang": "2 Ru at 2.671, 2 Ru at 2.751, 5 Ru at 2.775, 2 Ru at 2.784, 1 Ru at 3.142, 1 Ru at 3.208", "move_off_the_site_ang": 0.13, "bader_charge_e": 1.52, "segregation_on_the_coarser_mesh_eV": -0.695}}, {"height_ang": -3.25, "segregation_energy_eV": {"r2SCAN": 0.0, "PBEsol": 0.019, "RPBE": 0.004}, "r2SCAN": {"without_the_guest": {"neighbours_ang": "3 Ru at 2.618, 3 Ru at 2.633, 6 Ru at 2.704", "bader_charge_e": 0.02}, "neighbours_ang": "2 Ru at 2.683, 1 Ru at 2.719, 2 Ru at 2.727, 2 Ru at 2.738, 2 Ru at 2.744, 3 Ru at 2.758", "move_off_the_site_ang": 0.09, "bader_charge_e": 1.5, "segregation_on_the_coarser_mesh_eV": 0.013}}, {"height_ang": -5.37, "segregation_energy_eV": {"r2SCAN": 0.048}, "r2SCAN": {"without_the_guest": {"neighbours_ang": "3 Ru at 2.633, 3 Ru at 2.654, 6 Ru at 2.704", "bader_charge_e": 0.0}, "neighbours_ang": "1 Ru at 2.694, 3 Ru at 2.703, 2 Ru at 2.707, 6 Ru at 2.747", "move_off_the_site_ang": 0.02, "bader_charge_e": 1.49, "segregation_on_the_coarser_mesh_eV": 0.06}}, {"height_ang": -7.52, "segregation_energy_eV": {"r2SCAN": -0.065}, "r2SCAN": {"without_the_guest": {"neighbours_ang": "3 Ru at 2.643, 3 Ru at 2.654, 6 Ru at 2.704", "bader_charge_e": -0.01}, "neighbours_ang": "3 Ru at 2.707, 3 Ru at 2.714, 6 Ru at 2.748", "move_off_the_site_ang": 0.0, "bader_charge_e": 1.5, "segregation_on_the_coarser_mesh_eV": -0.083}}, {"height_ang": 9.65, "role": "the reference", "stands_at_eV": 0.0, "r2SCAN": {"without_the_guest": {"neighbours_ang": "3 Ru at 2.636, 3 Ru at 2.643, 6 Ru at 2.704", "bader_charge_e": 0.0}, "neighbours_ang": "6 Ru at 2.704, 6 Ru at 2.744", "move_off_the_site_ang": 0.01, "bader_charge_e": 1.49}}], "change_in_the_fault's_energy_for_each_percent_of_those_sites_mJ_per_m2": {"about": "It's an estimate for dilute guests spread at random, with no segregation. One part sums the energies on the 6 atomic planes of Ru nearest the fault, and is uncertain by about 9.9, from the reference alone. The other is from the fault's own stress, as each per cent changes the lattice by +0.118%, taken as alike along all axes.", "r2SCAN": -33.0, "its_parts": {"from_the_sites": -34.1, "from_the_lattice": 1.1}}, "relaxation_volume_at_the_reference_from_the_cell's_pressure_r2SCAN_ang3": 4.8, "clean_fault_r2SCAN": {"energy_mJ_per_m2": 1026, "expansion_along_the_normal_ang": 0.11, "volume_for_each_site_ang3": 13.57}, "perfect_crystal_r2SCAN": {"space_group": "P6_3/mmc (194)", "unstrained_cell_to_which_the_indices_refer": {"a_ang": 2.704, "b_ang": 2.704, "c_ang": 4.263, "alpha": 90.0, "beta": 90.0, "gamma": 120.0}, "bulk_modulus_at_fixed_shape_and_sites_GPa": 338}, "structures_r2SCAN": {"about": "The atoms are those nearest the guest, in Å from it, with z along the fault's normal.", "cell_ang": [[8.113, -4.684, 0.0], [0.0, 9.368, 0.0], [0.0, 0.874, 21.427]], "at_a_height_of_-1.15_ang": ["Sc 0.000 0.000 0.000", "Ru -1.429 0.088 2.255", "Ru 1.429 0.088 2.255", "Ru -1.357 -0.798 -2.255", "Ru 1.357 -0.798 -2.255", "Ru 0.000 1.577 -2.280", "Ru -1.375 -2.408 -0.105", "Ru 1.375 -2.408 -0.105", "Ru 1.399 2.397 -0.108", "Ru -1.399 2.397 -0.108", "Ru 2.781 -0.021 -0.135", "Ru -2.781 -0.021 -0.135", "Ru 0.000 -2.255 2.188", "Ru 0.000 2.385 2.146", "Ru 2.683 1.542 -2.215", "Ru -2.683 1.542 -2.215", "Ru 0.000 -3.119 -2.230", "Ru -2.701 -2.249 2.187", "Ru 2.701 -2.249 2.187", "Ru 2.713 2.417 2.186", "Ru -2.713 2.417 2.186", "Ru 0.000 -0.009 -4.339", "Ru 0.000 0.866 4.287", "Ru 4.044 0.091 2.190", "Ru -4.044 0.091 2.190", "Ru 0.000 4.667 -0.160", "Ru 4.055 2.326 -0.131", "Ru -4.055 2.326 -0.131", "Ru -1.355 3.896 -2.250", "Ru 4.055 -0.797 -2.247"], "at_the_reference": ["Sc 0.000 0.000 0.000", "Ru 1.377 0.794 -2.186", "Ru 0.000 -1.591 -2.185", "Ru -1.377 0.794 -2.186", "Ru 1.374 0.792 2.193", "Ru 0.000 -1.587 2.192", "Ru -1.374 0.792 2.193", "Ru 1.365 2.379 0.009", "Ru -1.365 2.379 0.009", "Ru 2.744 -0.007 0.009", "Ru -1.377 -2.373 0.010", "Ru 1.377 -2.373 0.010", "Ru -2.744 -0.007 0.009", "Ru -2.694 -1.556 -2.117", "Ru 2.694 -1.556 -2.117", "Ru 0.000 3.113 -2.118", "Ru -2.694 -1.555 2.129", "Ru 2.694 -1.555 2.129", "Ru 0.000 3.111 2.128", "Ru 0.000 -0.001 4.256", "Ru 0.000 -0.001 -4.257", "Ru -2.708 3.122 -2.131", "Ru -1.350 -3.907 -2.134", "Ru 1.350 -3.907 -2.134", "Ru 2.708 3.122 2.143", "Ru -2.708 3.122 2.143", "Ru 1.350 -3.907 2.144", "Ru 0.000 -4.681 0.013", "Ru 4.055 2.340 0.011", "Ru -4.055 2.340 0.011"]}, "notes_on_the_results": {"doubts": ["The two farthest sites differ by 0.065 eV, or 9% of the largest energy near the fault, so the reference is that uncertain."]}, "run_times": ["r²SCAN relaxation of the perfect crystal, in the DFT code (2 atoms): 19 s on 8 vCPUs (AMD EPYC).", "r²SCAN single points of the perfect crystal, in the DFT code (10 atoms): 38 s on 8 vCPUs (AMD EPYC).", "r²SCAN relaxations and single points along a slip, in the DFT code, 2 runs (10 atoms): 110 to 1,107 s each on 16 vCPUs (AMD EPYC).", "a search of a guest's sites and forms on the learned potential PET-MAD (120 atoms): 57 s on 16 vCPUs (AMD EPYC).", "r²SCAN runs of the wide cell without a guest, in the DFT code, 2 runs (120 atoms): 114 to 1,197 s each on 16 vCPUs (AMD EPYC).", "r²SCAN relaxation and single point of a guest at one site, in the DFT code, 5 runs (120 atoms): 2,422 to 3,124 s each on 16 vCPUs (AMD EPYC, Intel Xeon).", "PBEsol search for the perfect crystal's volume, in the DFT code (2 atoms): 7 s on 8 vCPUs (AMD EPYC).", "PBEsol single points on r²SCAN's structures, in the DFT code, 3 runs (120 atoms): 977 to 1,123 s each on 16 vCPUs (AMD EPYC).", "RPBE search for the perfect crystal's volume, in the DFT code (2 atoms): 9 s on 8 vCPUs (AMD EPYC).", "RPBE single points on r²SCAN's structures, in the DFT code, 3 runs (120 atoms): 858 to 1,070 s each on 16 vCPUs (AMD EPYC)."]}